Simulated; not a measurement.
{"property": "how strain changes a point defect's energies", "host": "germanium", "formula": "Ge", "defect": "Zn on a site of Ge", "symbol": "Zn_Ge", "method": "Plane-wave PAW DFT, in a supercell of 256 sites with one k-point away from Γ, Gaussian smearing of 0.01 eV and no symmetry, at 0 K and without vibrations, dispersion or spin–orbit coupling. Each charge starts from its own lowest site, structure and spin, which a search of many sites, rebonded shapes and random moves had found in r²SCAN and HSE06, without strain and with an older build. HSE06 relaxed the atoms to 0.005 eV/Å without strain, and to 0.01 at each strain of the series. DD-r²SCAN and r²SCAN each moved the atoms again, without strain. Each method has its own lattice and elastic constants, and its cutoff's middle is 390 eV in HSE06, 450 eV in DD-r²SCAN and 450 eV in r²SCAN. DD-r²SCAN is a dielectric-dependent global hybrid on r²SCAN, whose 5.8% of exact exchange is the inverse of r²SCAN's optical permittivity. Each relaxed cell was searched for lower electronic states. A strained one starts from the unstrained structure and magnetic order, so another form may come lower under strain. Dipoles come from the stress less the perfect supercell's, averaged over the defect's own symmetry. Charged formation energies have Kumagai and Oba's correction, with r²SCAN's static permittivity and its slope in the strain. Their dipoles take the band edge's own slope, in place of the program's estimated offset.", "known_error": "Against measurements, and as a share of their mean size, HSE06 missed the volumes of 12 dopants in Si, Ge, GaAs and diamond by 20% on average, the pressure shifts of 16 levels in Si, Ge, GaAs and InP by 19%, and the traceless dipoles of 6 defects in Si and diamond by 26%, with every clear sign right. Most of those levels' shifts are largely the band's own. No other host was checked, and so no oxide or nitride.", "definitions": "Strain and stress are positive in tension. The conventional cell's a lies along x and its b in the plane of x and y, and tensors are listed as xx, yy, zz, yz, xz and xy. The elastic dipole is minus the formation energy's slope in the strain, with the atoms' chemical potentials fixed. The relaxation volume is that energy's slope in the pressure, where 1 Å³ is 6.24 meV/GPa. It's the crystal's change of volume at a fixed number of sites. An atom's listed neighbours are only its nearest, and may leave out bonds that are over about a tenth longer. A charged defect's values depend on where its electrons go, and have the Fermi level tied to the valence band's top unless they name the conduction band. Where a strain splits either edge, dipoles and slopes take its mean, while the series takes the highest valence state and the lowest conduction one. Germanium's gap and conduction edge are taken at L, as in the real crystal, though a method can put Γ lower. Under biaxial strain the crystal is a film on the named plane with a free face, and under uniaxial stress a bar along the named direction with free sides, both by linear elasticity.", "notes": ["In this host relaxation volumes, and the slopes that follow from them, depend on the supercell's size. In r²SCAN a larger supercell changed 9 of 13 tested states' relaxation volumes in this host by 12 to 36%."], "host_crystal": {"space_group": "Fd-3m", "a_b_c_Å": {"HSE06": [5.686, 5.686, 5.686], "DD-r²SCAN": [5.667, 5.667, 5.667], "r²SCAN": [5.676, 5.676, 5.676]}, "volume_per_atom_Å3": {"HSE06": 22.98, "DD-r²SCAN": 22.75, "r²SCAN": 22.86}, "bulk_modulus_GPa": {"HSE06": 72, "DD-r²SCAN": 74, "r²SCAN": 72}, "elastic_constants_in_HSE06_GPa": {"C11": 128, "C12": 44, "C44": 68}, "band_gap_eV": {"HSE06": 0.74, "DD-r²SCAN": 0.67, "r²SCAN": 0.43}, "gap_under_pressure_meV_per_GPa": {"HSE06": 50.6, "DD-r²SCAN": 48.3, "r²SCAN": 46.5}, "dipole_to_add_per_unit_charge_for_the_conduction_band_in_HSE06_eV": [3.7, 3.7, 3.7, 0.0, 0.0, 0.0]}, "states": [{"charge": -2, "net_spin_μB": 0, "structure_in_HSE06": {"point_group_within_0.04_Å": "-43m", "in_words": "One Zn has 4 Ge at 2.40 Å, and lies on a site of Ge, which in the perfect crystal has 4 neighbours at a mean 2.46 Å.", "nearest_atoms_Å": ["Zn 0.00 0.00 0.00", "Ge 1.39 -1.39 -1.39", "Ge 1.39 1.39 1.39", "Ge -1.39 1.39 -1.39", "Ge -1.39 -1.39 1.39"]}, "Bader_charges_and_volumes_in_HSE06": "Zn +0.28 e and 17.2 Å³", "elastic_dipole_eV": {"HSE06": [1.4, 1.4, 1.4, 0.0, 0.0, 0.0], "DD-r²SCAN": [0.9, 0.9, 0.9, 0.0, 0.0, 0.0], "r²SCAN": [0.7, 0.7, 0.7, 0.0, 0.0, 0.0]}, "relaxation_volume_Å3": {"HSE06": 3.1, "DD-r²SCAN": 1.9, "r²SCAN": 1.5}, "relaxation_volume_with_the_Fermi_level_at_the_conduction_band_Å3": {"HSE06": -13.2, "DD-r²SCAN": -13.6, "r²SCAN": -13.4}, "slopes_of_the_formation_energy": {"meV_per_%_of_biaxial_strain": {"(0 0 1)": {"HSE06": -18, "DD-r²SCAN": -11, "r²SCAN": -9}}, "meV_per_%_of_strain_under_uniaxial_stress": {"[1 1 0]": {"HSE06": -9, "DD-r²SCAN": -5, "r²SCAN": -4}}}}], "agreement_of_the_methods": "Each of the defect's volumes and slopes has 3 methods. Of the 4 that aren't close to zero, they agree on every sign, and their range is a median 52% of the largest size.", "series_in_HSE06": {"hydrostatic_pressure": {"volume_change_%": [-1.5, 0.0, 1.5], "pressure_GPa": [1.13, 0.0, -1.04], "band_gap_eV": [0.796, 0.74, 0.686], "charge_-2": {"change_in_formation_energy_meV": [19, 0, -22], "mean_distance_from_Zn_to_its_4_nearest_Ge_Å": [2.388, 2.4, 2.412]}}, "biaxial_strain_on_(0 0 1)": {"strain_%": [-2.0, -1.0, 0.0, 1.0, 2.0], "stress_GPa": [-3.05, -1.47, 0.0, 1.36, 2.62], "volume_change_per_unit_strain": 1.3, "band_gap_eV": [0.715, 0.735, 0.74, 0.598, 0.45], "rise_of_the_valence_top_beyond_its_mean_slope_meV": [101, 48, 0, 91, 179], "what_spin–orbit_coupling_would_add_to_that_rise_meV": [1, 0, 0, -35, -54], "charge_-2": {"change_in_formation_energy_meV": [-178, -82, 0, -202, -402], "mean_distance_from_Zn_to_its_4_nearest_Ge_Å": [2.378, 2.389, 2.4, 2.411, 2.423]}}, "uniaxial_stress_along_[1 1 0]": {"strain_%": [-1.0, 0.0, 1.0], "stress_GPa": [-1.42, 0.0, 1.35], "volume_change_per_unit_strain": 0.64, "band_gap_eV": [0.639, 0.74, 0.616], "rise_of_the_valence_top_beyond_its_mean_slope_meV": [68, 0, 44], "what_spin–orbit_coupling_would_add_to_that_rise_meV": [-27, 0, -12], "charge_-2": {"change_in_formation_energy_meV": [-129, 0, -97], "mean_distance_from_Zn_to_its_4_nearest_Ge_Å": [2.394, 2.4, 2.405]}}}, "run_times": ["HSE06 relaxation and search for lower states of the perfect supercell, in the DFT code (256 atoms): 84 s on one H200.", "HSE06 relaxation and search for lower states, in the DFT code (256 atoms): 83 s on one H200.", "HSE06 relaxations and searches for lower states under strain of the perfect supercell, in the DFT code, 3 runs (256 atoms): 146 to 266 s each on one H200.", "HSE06 relaxations and searches for lower states under strain, in the DFT code (256 atoms): 582 s on one H200.", "DD-r²SCAN relaxation and search for lower states of the perfect supercell, in the DFT code (256 atoms): 108 s on one H200.", "DD-r²SCAN relaxation and search for lower states, in the DFT code (256 atoms): 99 s on one H200.", "r²SCAN relaxation and search for lower states of the perfect supercell, in the DFT code (256 atoms): 252 s on 32 vCPUs (AMD EPYC).", "r²SCAN relaxation and search for lower states, in the DFT code (256 atoms): 313 s on 32 vCPUs (Intel Xeon)."]}